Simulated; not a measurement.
{"material": "P-4m2 Si₃Ge(112) [diamond structure (110)] on P2/c GdTaO₄(001)", "family": "junctions of semiconductors and insulators", "design": {"substrate": "GdTaO4", "film": "Si3Ge", "fit": 1}, "method": "One abrupt interface between two stoichiometric slabs in vacuum, at 0 K, with the film strained to the substrate. Indices are on the axes of each space group's standard setting. Each crystal was relaxed beforehand in r²SCAN+rVV10 in VASP. The learned potential PET-MAD ranked its faces and endings, and with D3 chose the arrangement, and but for magnetic metals and some other magnets set the film's thinning and inner displacements and each slab's far face, which DFT holds as they are. r²SCAN+rVV10 in our DFT code (PAW, 480 eV, dipole correction) relaxed up to 6 Å on each side of the interface, and the same atoms of each slab alone, for up to three pairs of endings. The values are those of the pair with the highest work of separation less the cost of its two cuts, which is the potential's less what the bare slabs gain in DFT. Band edges are those of the unstrained bulk crystals in HSE06, plus any spin–orbit shift from r²SCAN in VASP, lined up by the atoms' potentials in each slab's middle, and followed to the interface along any field there.", "check_against_measurements": {"summary": "The valence offsets were compared with published measurements on 103 pairs, whatever face was measured, and the conduction offsets on 40, many of them derived from measured gaps. They were 0.91 and 0.93 eV off (root mean square). Half of the valence offsets were within 0.38 eV, but 19 missed by over 1 eV, and the worst by 3.9 eV. Sorted afterwards, those with a face that is said to be made neutral by a partly filled plane, or with a warning of a field, did no better than predicting no change, and those with a gap of over 6 eV were about 1.2 eV off. The work and the dipole are unchecked. About a fifth of the library was added after this comparison: most of its magnets, ordered alloys and semimetals, every crystal of over 24 atoms, and those with Pr, Nd or a noble gas.", "properties": {"valence offset": {"bar": "missed, with a mean error in a change of 0.92 eV, against a bar of 0.35 and 1.76 for predicting no change", "least_change_taken_as_resolved": "0.95 eV"}, "conduction offset": {"bar": "missed, with a mean error in a change of 0.70 eV, against a bar of 0.35 and 1.42 for predicting no change", "least_change_taken_as_resolved": "0.95 eV"}}}, "known_limit": "Where our DFT code holds a lanthanide's 4f shell in the core, it uses pslibrary's PAW files with an added f projector. That projector was set by agreement with VASP, so a repeat in VASP isn't wholly independent.", "warnings": ["The 4f electrons of Gd are held in the core, as for a trivalent atom, by pslibrary's PAW files with an added f projector that was set by agreement with VASP.", "Si₃Ge is a small ordered cell, which stands for a crystal whose mixed atoms are usually disordered. Its gap and band edges may differ from a random one's by a few tenths of an eV.", "Nothing tests how far the two crystals would react in time, or whether this interface could be grown. Other faces, endings or oxygen contents can give very different values."], "caution": "Some of these results are doubtful; see the notes after them.", "substrate": {"formula": "GdTaO4", "space_group": "P2/c", "lattice_lengths_A": [5.141, 5.462, 5.326], "face": "(001)", "cells_in_the_ending": 1, "outer_planes_before_relaxing": "O, O at 0.5 Å, GdTa at 1.3 Å, O at 2.1 Å (the cut goes through a plane of O₂, and leaves it partly filled, with O)", "on_the_relaxed_bare_face": "each element's outermost atom lies at a depth of 0.0 Å for O, 1.1 Å for Gd and 1.1 Å for Ta", "hse06_gap_eV": 5.6, "r2scan_rvv10_gap_without_spin_orbit_coupling_eV": 4.54, "spin_orbit_coupling_included": true, "bare_ionisation_energy_eV": 8.45, "bare_electron_affinity_eV": 2.85}, "film": {"formula": "Si3Ge", "space_group": "P-4m2", "lattice_lengths_A": [3.868, 3.868, 5.496], "face": "(112)", "cells_in_the_ending": 1, "outer_planes_before_relaxing": "Si₃Ge, Si₃Ge at 2.0 Å", "on_the_relaxed_bare_face": "each element's outermost atom lies at a depth of 0.0 Å for Ge and 0.3 Å for Si", "note": "The lattice lengths are the unstrained crystal's, and the bare levels the strained film's.", "hse06_gap_eV": 0.82, "r2scan_rvv10_gap_without_spin_orbit_coupling_eV": 0.47, "spin_orbit_coupling_included": true, "bare_ionisation_energy_eV": 5.24, "bare_electron_affinity_eV": 4.41}, "fit": "2 cells of Si₃Ge(112) on 3 of GdTaO₄(001), with [1-10] along [010], in 84.2 Å² and 230 atoms; the film is strained by −0.2% and −0.5% in the plane and +0.2% along its normal", "values": {"valence_offset_eV": 4.07, "conduction_offset_eV": -0.71, "work_of_separation_J_per_m2": 1.17, "shortest_distance_across_A": 1.71, "interface_dipole_eV": 0.85, "alignment": "straddling (type I), with the lower conduction edge in Si₃Ge and the higher valence edge in Si₃Ge"}, "standard_errors": {}, "definitions": {"valence_offset_eV": "The film's valence edge less the substrate's.", "conduction_offset_eV": "The film's conduction edge less the substrate's.", "work_of_separation_J_per_m2": "The energy to part the interface into two relaxed slabs, with the film still strained.", "shortest_distance_across_A": "The shortest distance between an atom of the substrate and one of the film.", "interface_dipole_eV": "How far joining raises the film's levels against the substrate's, from where a common vacuum level puts them."}, "search": ["the learned potential PET-MAD, with D3's dispersion, relaxed 32 placings, and has a work of separation of 1.35 J/m² for this one", "GdTaO₄ ends, before relaxing and in one cell of its face, in O, O at 0.5 Å, GdTa at 1.3 Å, O at 2.1 Å (the cut goes through a plane of O₂, and leaves it partly filled, with O)", "Si₃Ge ends, before relaxing and in one cell of its face, in Si₃Ge, Si₃Ge at 2.0 Å", "Si₃Ge's indices are on its ordered cell's axes, and its (112) is the (110) face of its parent diamond structure", "the far face of Si₃Ge, away from the interface, is capped with hydrogen, which the count of atoms includes", "the potential has no spin, and was given Y in place of Gd"], "other_endings": [], "bonding": "shortest distance across 1.71 Å (Si–O, the film's atom first); contacts within 1.17 times their covalent radii and 0.7 Å of both atoms' shortest: Si–O 5.9 per nm² at 1.71–1.75 Å, Ge–Ta 1.2 per nm² at 2.83 Å, Si–Ta 1.2 per nm² at 2.96 Å, Ge–Gd 1.2 per nm² at 3.12 Å, Si–Gd 1.2 per nm² at 3.43 Å", "structure": {"cell_A": [[0.0, 5.462, 0.0], [-15.423, 0.0, 0.0], [0.0, 0.0, 56.0]], "symbols": "O O Gd Ta O O O O Gd Ta O O O O Gd Ta O O O O Gd Ta O O O O Gd Ta O O O O Gd Ta O O O O Gd Ta O O O O Gd Ta O O O O Gd Ta O O O O Gd Ta O O O O Gd Ta O O O O Gd Ta O O O O Gd Ta O O O O Gd Ta O O O O Gd Ta O O O O Gd Ta O O O O Gd Ta O O O O Gd Ta O O O O Gd Ta O O O O Gd Ta O O O O Gd Ta O O Si Ge Si Si Si Ge Si Si Si Ge Si Si Si Ge Si Si Si Ge Si Si Si Ge Si Si Si Ge Si Si Si Ge Si Si Si Ge Si Si Si Ge Si Si Si Ge Si Si Si Ge Si Si H H H H Si Ge Si Si Si Ge Si Si Si Ge Si Si Si Ge Si Si Si Ge Si Si Si Ge Si Si Si Ge Si Si Si Ge Si Si Si Ge Si Si Si Ge Si Si Si Ge Si Si Si Ge Si Si H H H H", "substrate_atoms": 126, "positions_from_the_learned_potential_A": [[-10.03, 2.74, 7.01], [-6.91, 5.14, 7.19], [-8.4, 1.29, 8.11], [-5.8, 3.94, 8.05], [-9.62, 5.08, 8.8], [-7.12, 2.97, 9.14], [-9.79, 2.45, 9.61], [-7.19, 0.41, 9.87], [-8.59, 4.16, 10.69], [-6.0, 1.62, 10.7], [-9.99, 0.4, 11.5], [-7.35, 2.41, 11.91], [-10.11, 3.02, 12.12], [-7.5, 5.01, 12.54], [-8.89, 1.28, 13.32], [-6.32, 3.79, 13.32], [-10.28, 5.01, 14.1], [-7.65, 3.07, 14.6], [-5.29, 2.39, 14.69], [-7.81, 0.46, 15.18], [-9.2, 4.18, 15.97], [-6.63, 1.68, 15.97], [-5.45, 0.46, 16.75], [-7.96, 2.39, 17.24], [-5.6, 3.07, 17.33], [-8.12, 5.01, 17.83], [-9.51, 1.28, 18.61], [-6.94, 3.79, 18.61], [-5.76, 5.01, 19.39], [-8.27, 3.02, 19.9], [-5.88, 2.36, 19.98], [-8.46, 0.42, 20.52], [-9.77, 4.11, 21.19], [-7.19, 1.62, 21.22], [-6.1, 0.43, 22.16], [-8.54, 2.3, 22.54], [-6.28, 3.09, 22.53], [-8.72, 4.87, 23.19], [-10.0, 1.1, 23.78], [-7.56, 3.55, 23.94], [-5.98, 2.73, 25.04], [-8.95, 2.61, 25.07], [-4.89, 2.74, 7.01], [-1.77, 5.14, 7.19], [-3.26, 1.29, 8.11], [-0.66, 3.94, 8.05], [-4.47, 5.08, 8.8], [-1.98, 2.97, 9.14], [-4.65, 2.45, 9.61], [-2.05, 0.41, 9.87], [-3.45, 4.16, 10.69], [-0.86, 1.62, 10.7], [-4.85, 0.4, 11.5], [-2.21, 2.41, 11.91], [-4.97, 3.02, 12.12], [-2.36, 5.01, 12.54], [-3.75, 1.28, 13.32], [-1.18, 3.79, 13.32], [-5.14, 5.01, 14.1], [-2.51, 3.07, 14.6], [-0.15, 2.39, 14.69], [-2.67, 0.46, 15.18], [-4.06, 4.18, 15.97], [-1.49, 1.68, 15.97], [-0.31, 0.46, 16.75], [-2.82, 2.39, 17.24], [-0.46, 3.07, 17.33], [-2.98, 5.01, 17.83], [-4.37, 1.28, 18.61], [-1.8, 3.79, 18.61], [-0.62, 5.01, 19.39], [-3.14, 3.07, 19.93], [-0.76, 2.44, 19.95], [-3.29, 0.48, 20.52], [-4.69, 4.16, 21.19], [-2.08, 1.71, 21.25], [-0.74, 0.61, 21.89], [-3.38, 2.33, 22.68], [-1.05, 3.18, 22.54], [-3.8, 4.88, 23.06], [-4.84, 1.18, 23.82], [-2.32, 3.99, 23.86], [-1.34, 5.43, 24.19], [-1.34, 2.68, 25.1], [-15.17, 2.74, 7.01], [-12.05, 5.14, 7.19], [-13.54, 1.29, 8.11], [-10.94, 3.94, 8.05], [-14.76, 5.08, 8.8], [-12.26, 2.97, 9.14], [-14.93, 2.45, 9.61], [-12.33, 0.41, 9.87], [-13.73, 4.16, 10.69], [-11.14, 1.62, 10.7], [-15.13, 0.4, 11.5], [-12.49, 2.41, 11.91], [-15.25, 3.02, 12.12], [-12.64, 5.01, 12.54], [-14.03, 1.28, 13.32], [-11.46, 3.79, 13.32], [-15.42, 5.01, 14.1], [-12.79, 3.07, 14.6], [-10.44, 2.39, 14.69], [-12.95, 0.46, 15.18], [-14.34, 4.18, 15.97], [-11.77, 1.68, 15.97], [-10.59, 0.46, 16.75], [-13.1, 2.39, 17.24], [-10.74, 3.07, 17.33], [-13.26, 5.01, 17.83], [-14.65, 1.28, 18.61], [-12.08, 3.79, 18.61], [-10.9, 5.01, 19.39], [-13.37, 3.01, 19.9], [-11.0, 2.34, 20.09], [-13.52, 0.43, 20.46], [-14.99, 4.22, 21.18], [-12.39, 1.64, 21.26], [-11.39, 0.16, 22.22], [-13.63, 2.6, 22.44], [-11.17, 2.87, 22.72], [-13.91, 5.15, 23.12], [-15.23, 1.46, 23.87], [-12.5, 4.07, 23.56], [-11.42, 5.12, 24.86], [-13.13, 2.91, 24.99], [-3.54, 0.73, 47.78], [-1.57, 2.04, 47.76], [-5.46, 2.05, 47.75], [-15.06, 0.67, 47.74], [-5.47, 3.43, 45.85], [-3.52, 4.79, 45.85], [-15.09, 4.79, 45.82], [-1.57, 3.41, 45.82], [-15.12, 0.7, 43.92], [-5.45, 2.05, 43.91], [-1.6, 2.06, 43.89], [-3.5, 0.68, 43.88], [-1.63, 3.43, 41.97], [-15.09, 4.78, 41.97], [-3.54, 4.79, 41.95], [-5.43, 3.4, 41.94], [-3.55, 0.7, 40.03], [-1.58, 2.05, 40.02], [-5.46, 2.06, 40.01], [-15.06, 0.67, 40.0], [-5.47, 3.43, 38.09], [-3.5, 4.78, 38.08], [-15.09, 4.79, 38.07], [-1.56, 3.4, 38.06], [-15.1, 0.7, 36.15], [-5.42, 2.05, 36.14], [-1.58, 2.06, 36.12], [-3.48, 0.67, 36.12], [-1.59, 3.43, 34.2], [-15.05, 4.78, 34.2], [-3.5, 4.79, 34.18], [-5.39, 3.4, 34.17], [-3.51, 0.7, 32.26], [-1.55, 2.05, 32.25], [-5.42, 2.06, 32.24], [-15.02, 0.67, 32.23], [-5.42, 3.41, 30.31], [-3.49, 4.81, 30.27], [-15.07, 4.75, 30.36], [-1.57, 3.41, 30.3], [-15.09, 0.66, 28.5], [-5.41, 2.02, 28.37], [-1.55, 2.04, 28.4], [-3.45, 0.66, 28.23], [-1.42, 3.54, 26.58], [-7.27, 5.05, 26.27], [-3.53, 4.73, 26.29], [-5.5, 3.49, 26.51], [-3.54, 5.3, 48.98], [-1.55, 2.96, 48.99], [-5.49, 2.91, 48.97], [-15.05, 5.26, 48.95], [-11.25, 0.73, 47.78], [-9.29, 2.04, 47.76], [-13.17, 2.05, 47.75], [-7.35, 0.67, 47.74], [-13.18, 3.43, 45.85], [-11.23, 4.79, 45.85], [-7.38, 4.79, 45.82], [-9.28, 3.41, 45.82], [-7.41, 0.7, 43.92], [-13.16, 2.05, 43.91], [-9.31, 2.06, 43.89], [-11.21, 0.68, 43.88], [-9.34, 3.43, 41.97], [-7.38, 4.78, 41.97], [-11.25, 4.79, 41.95], [-13.14, 3.4, 41.94], [-11.26, 0.7, 40.03], [-9.3, 2.05, 40.02], [-13.17, 2.06, 40.01], [-7.35, 0.67, 40.0], [-13.18, 3.43, 38.09], [-11.22, 4.78, 38.08], [-7.37, 4.79, 38.07], [-9.27, 3.4, 38.06], [-7.39, 0.7, 36.15], [-13.13, 2.05, 36.14], [-9.29, 2.06, 36.12], [-11.19, 0.67, 36.12], [-9.31, 3.43, 34.2], [-7.34, 4.78, 34.2], [-11.21, 4.79, 34.18], [-13.11, 3.4, 34.17], [-11.22, 0.7, 32.26], [-9.26, 2.05, 32.25], [-13.13, 2.06, 32.24], [-7.31, 0.67, 32.23], [-13.13, 3.44, 30.34], [-11.18, 4.82, 30.28], [-7.33, 4.78, 30.29], [-9.24, 3.44, 30.31], [-7.37, 0.71, 28.37], [-13.17, 2.02, 28.43], [-9.23, 2.08, 28.41], [-11.16, 0.75, 28.3], [-9.13, 3.51, 26.55], [-15.0, 5.11, 26.41], [-11.21, 4.65, 26.55], [-13.25, 3.53, 26.62], [-11.25, 5.3, 48.98], [-9.26, 2.96, 48.99], [-13.21, 2.91, 48.97], [-7.34, 5.26, 48.95]], "relaxed_positions_A": [[-10.03, 2.74, 7.01], [-6.91, 5.14, 7.19], [-8.4, 1.29, 8.11], [-5.8, 3.94, 8.05], [-9.62, 5.08, 8.8], [-7.12, 2.97, 9.14], [-9.79, 2.45, 9.61], [-7.19, 0.41, 9.87], [-8.59, 4.16, 10.69], [-6.0, 1.62, 10.7], [-9.99, 0.4, 11.5], [-7.35, 2.41, 11.91], [-10.11, 3.02, 12.12], [-7.5, 5.01, 12.54], [-8.89, 1.28, 13.32], [-6.32, 3.79, 13.32], [-10.28, 5.01, 14.1], [-7.65, 3.07, 14.6], [-5.29, 2.39, 14.69], [-7.81, 0.46, 15.18], [-9.2, 4.18, 15.97], [-6.63, 1.68, 15.97], [-5.45, 0.46, 16.75], [-7.96, 2.39, 17.24], [-5.6, 3.07, 17.33], [-8.12, 5.01, 17.83], [-9.51, 1.28, 18.61], [-6.94, 3.79, 18.61], [-5.76, 5.01, 19.39], [-8.27, 3.05, 19.88], [-5.92, 2.37, 19.96], [-8.47, 0.43, 20.5], [-9.8, 4.11, 21.27], [-7.23, 1.64, 21.24], [-6.14, 0.38, 22.08], [-8.57, 2.34, 22.51], [-6.22, 2.97, 22.59], [-8.76, 4.88, 23.2], [-9.98, 1.13, 23.9], [-7.56, 3.59, 23.96], [-6.0, 2.79, 25.12], [-9.0, 2.73, 25.17], [-4.89, 2.74, 7.01], [-1.77, 5.14, 7.19], [-3.26, 1.29, 8.11], [-0.66, 3.94, 8.05], [-4.47, 5.08, 8.8], [-1.98, 2.97, 9.14], [-4.65, 2.45, 9.61], [-2.05, 0.41, 9.87], [-3.45, 4.16, 10.69], [-0.86, 1.62, 10.7], [-4.85, 0.4, 11.5], [-2.21, 2.41, 11.91], [-4.97, 3.02, 12.12], [-2.36, 5.01, 12.54], [-3.75, 1.28, 13.32], [-1.18, 3.79, 13.32], [-5.14, 5.01, 14.1], [-2.51, 3.07, 14.6], [-0.15, 2.39, 14.69], [-2.67, 0.46, 15.18], [-4.06, 4.18, 15.97], [-1.49, 1.68, 15.97], [-0.31, 0.46, 16.75], [-2.82, 2.39, 17.24], [-0.46, 3.07, 17.33], [-2.98, 5.01, 17.83], [-4.37, 1.28, 18.61], [-1.8, 3.79, 18.61], [-0.62, 5.01, 19.39], [-3.15, 3.07, 19.88], [-0.79, 2.43, 19.93], [-3.28, 0.47, 20.52], [-4.71, 4.13, 21.24], [-2.1, 1.73, 21.26], [-0.78, 0.64, 21.92], [-3.41, 2.35, 22.63], [-1.08, 3.22, 22.55], [-3.83, 4.9, 23.12], [-4.97, 1.21, 23.82], [-2.33, 4.02, 23.84], [-1.39, 5.46, 24.24], [-1.53, 2.73, 25.16], [-15.17, 2.74, 7.01], [-12.05, 5.14, 7.19], [-13.54, 1.29, 8.11], [-10.94, 3.94, 8.05], [-14.76, 5.08, 8.8], [-12.26, 2.97, 9.14], [-14.93, 2.45, 9.61], [-12.33, 0.41, 9.87], [-13.73, 4.16, 10.69], [-11.14, 1.62, 10.7], [-15.13, 0.4, 11.5], [-12.49, 2.41, 11.91], [-15.25, 3.02, 12.12], [-12.64, 5.01, 12.54], [-14.03, 1.28, 13.32], [-11.46, 3.79, 13.32], [-15.42, 5.01, 14.1], [-12.79, 3.07, 14.6], [-10.44, 2.39, 14.69], [-12.95, 0.46, 15.18], [-14.34, 4.18, 15.97], [-11.77, 1.68, 15.97], [-10.59, 0.46, 16.75], [-13.1, 2.39, 17.24], [-10.74, 3.07, 17.33], [-13.26, 5.01, 17.83], [-14.65, 1.28, 18.61], [-12.08, 3.79, 18.61], [-10.9, 5.01, 19.39], [-13.39, 3.04, 19.85], [-11.02, 2.36, 20.07], [-13.51, 0.48, 20.48], [-14.93, 4.26, 21.23], [-12.38, 1.7, 21.32], [-11.45, 0.19, 22.26], [-13.68, 2.58, 22.46], [-11.17, 2.85, 22.82], [-13.99, 5.18, 23.2], [-15.22, 1.51, 23.97], [-12.53, 4.09, 23.57], [-11.47, 5.15, 24.94], [-13.29, 2.91, 25.01], [-3.65, 0.77, 47.85], [-1.68, 2.08, 47.83], [-5.57, 2.09, 47.82], [-15.17, 0.71, 47.82], [-5.58, 3.47, 45.93], [-3.62, 4.83, 45.92], [-15.2, 4.83, 45.9], [-1.68, 3.45, 45.89], [-15.23, 0.73, 43.99], [-5.56, 2.09, 43.98], [-1.71, 2.1, 43.96], [-3.61, 0.72, 43.95], [-1.74, 3.47, 42.05], [-15.2, 4.82, 42.04], [-3.65, 4.83, 42.03], [-5.54, 3.44, 42.02], [-3.66, 0.74, 40.11], [-1.69, 2.09, 40.1], [-5.56, 2.1, 40.08], [-15.17, 0.71, 40.08], [-5.58, 3.47, 38.16], [-3.61, 4.82, 38.15], [-15.19, 4.83, 38.14], [-1.67, 3.44, 38.13], [-15.21, 0.74, 36.22], [-5.53, 2.09, 36.21], [-1.69, 2.1, 36.2], [-3.58, 0.71, 36.19], [-1.7, 3.47, 34.28], [-15.16, 4.82, 34.27], [-3.61, 4.83, 34.25], [-5.5, 3.44, 34.25], [-3.62, 0.74, 32.33], [-1.66, 2.09, 32.33], [-5.53, 2.1, 32.31], [-15.13, 0.71, 32.3], [-5.52, 3.46, 30.39], [-3.6, 4.87, 30.34], [-15.17, 4.78, 30.43], [-1.68, 3.45, 30.38], [-15.19, 0.69, 28.57], [-5.52, 2.11, 28.42], [-1.65, 2.08, 28.47], [-3.58, 0.72, 28.31], [-1.58, 3.57, 26.66], [-7.45, 5.12, 26.35], [-3.63, 4.81, 26.37], [-5.63, 3.6, 26.58], [-3.65, 5.34, 49.05], [-1.65, 3.0, 49.07], [-5.6, 2.95, 49.04], [-15.16, 5.3, 49.03], [-11.36, 0.77, 47.85], [-9.39, 2.08, 47.83], [-13.28, 2.09, 47.82], [-7.46, 0.71, 47.82], [-13.29, 3.47, 45.93], [-11.34, 4.83, 45.92], [-7.49, 4.83, 45.9], [-9.39, 3.45, 45.89], [-7.52, 0.73, 43.99], [-13.27, 2.09, 43.98], [-9.42, 2.1, 43.96], [-11.32, 0.72, 43.95], [-9.45, 3.47, 42.05], [-7.49, 4.82, 42.04], [-11.36, 4.83, 42.03], [-13.25, 3.44, 42.02], [-11.37, 0.74, 40.11], [-9.41, 2.09, 40.1], [-13.28, 2.1, 40.08], [-7.46, 0.71, 40.08], [-13.29, 3.47, 38.16], [-11.32, 4.82, 38.15], [-7.48, 4.83, 38.14], [-9.38, 3.44, 38.13], [-7.5, 0.74, 36.22], [-13.24, 2.09, 36.21], [-9.4, 2.1, 36.2], [-11.3, 0.71, 36.19], [-9.41, 3.47, 34.28], [-7.45, 4.82, 34.27], [-11.32, 4.83, 34.25], [-13.21, 3.44, 34.25], [-11.33, 0.74, 32.33], [-9.37, 2.09, 32.33], [-13.24, 2.1, 32.31], [-7.42, 0.71, 32.3], [-13.24, 3.46, 30.39], [-11.31, 4.84, 30.36], [-7.44, 4.82, 30.35], [-9.36, 3.47, 30.38], [-7.46, 0.76, 28.46], [-13.28, 2.05, 28.46], [-9.36, 2.1, 28.48], [-11.28, 0.75, 28.37], [-9.24, 3.55, 26.65], [-15.14, 5.12, 26.48], [-11.33, 4.63, 26.61], [-13.38, 3.53, 26.63], [-11.36, 5.34, 49.05], [-9.37, 3.0, 49.07], [-13.31, 2.95, 49.04], [-7.45, 5.3, 49.03]], "largest_force_eV_per_A": 0.06}, "notes_on_the_results": {"warnings": ["GdTaO₄'s bare levels, and so the dipole, are those of its partly filled plane, and may be far from a real surface's. So may the line-up, where the crystals hardly bond.", "Alone, the slab of Si₃Ge has states deep in its gap, as a face that isn't fully reconstructed does. Its bare levels, the dipole and the work may therefore be far from a real surface's, and so may the line-up where the crystals hardly bond.", "The joined cell has next to no gap in r²SCAN, so the offsets depend on how the states there are filled.", "The joined cell has rearranged, moving an atom of O in GdTaO₄ by 2.3 Å, and another search could end elsewhere."]}, "run_times": ["structure search with the learned potential PET-MAD and D3 (230 atoms): 618 s on 16 vCPUs (AMD EPYC).", "r²SCAN+rVV10 potentials and edges of a bulk crystal in our DFT code (12 atoms): 5 s on 16 vCPUs (AMD EPYC).", "HSE06 band edges of a bulk crystal in our DFT code (12 atoms): 31 s on 16 vCPUs (AMD EPYC).", "r²SCAN+rVV10 potentials and edges of a bulk crystal in our DFT code (4 atoms): 4 s on 16 vCPUs (AMD EPYC).", "HSE06 band edges of a bulk crystal in our DFT code (4 atoms): 7 s on 16 vCPUs (AMD EPYC).", "r²SCAN+rVV10 relaxation of a slab in our DFT code, 4 runs (126 to 230 atoms): 654 to 7,152 s each on 16 vCPUs (AMD EPYC).", "r²SCAN+rVV10 single point of a slab in our DFT code, 2 runs (126 to 230 atoms): 303 to 1,820 s each on 16 vCPUs (AMD EPYC, Intel Xeon).", "r²SCAN+rVV10 relaxation of a slab in our DFT code (104 atoms): 170 s on 16 vCPUs (AMD EPYC).", "r²SCAN+rVV10 single point of a slab in our DFT code (104 atoms): 62 s on 16 vCPUs (Intel Xeon)."]}